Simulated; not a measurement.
{"film": "amorphous In–Ga–Zn oxide (In:Ga:Zn = 1:1:2)", "defect": "an added N₂ molecule", "series": "N₂ molecules in amorphous In–Ga–Zn oxide (In:Ga:Zn = 1:1:2), from site to site", "method": "Plane-wave PAW DFT in our DFT code, at the one k-point (¼, ¼, ¼) and at the film's own fixed lattice. r²SCAN found the structures, with the middle of a smooth cutoff at 330 eV in the searches and then at 540 eV. HSE06, DD-PBE0 and HISS are single points at those structures, at 510 eV. DD-PBE0 has 1/ε∞ = 0.28 of exact exchange, by the film's calculated ε∞, and HISS is a double range-separated hybrid. An even number of electrons was relaxed without spin, and then tested for a lower magnetic state in r²SCAN, but not in the hybrids. \"HSE06, relaxed\" is no single point, but has each structure converged again in HSE06. At each charge DFT relaxed starting structures about the site. Where a first round of those gave a form of the wanted sort, with an even number of electrons, a learned potential proposed more. The lowest form of that sort was taken, which needn't be the lowest in the cell. Where hops were searched, it then settled, step by step, into any lower minimum that it reaches with its charge kept, either over less than 0.2 eV or, if that minimum is no hop away, by a way no higher than its lowest hop. The film wasn't annealed about it. Only whole, neutral N₂ was searched. The first starts lay within about 3.5 Å of the chosen O, and were followed wherever they relaxed to. No dispersion correction was added, which would lower a molecule's energy in the film. Its turning and rattling are treated as harmonic vibrations, which is crude in a wide void. A formation energy counts from the free molecule at rest. The edges are from a 2×2×2 mesh through Γ. Electrons that spread over more than a quarter of the atoms are the band's, and give no value. Atoms' charges and spins, lengths and harmonic wavenumbers are r²SCAN's, the last with all but the defect's own atoms held. A free energy adds the ideal gases, those atoms' modes and an O₂'s spin states, less the chosen O's three modes for each O of the film that those atoms include or replace, and no other change in the film's vibrations or edges. To see whether the glass itself had relaxed, each of r²SCAN's forms was undone and relaxed, which can miss a gain. A form one hop away wasn't, and may include one. It's the end of a hop that was recorded, and others may end lower. In, Ga and Zn count as bonded to O, F or N within 2.65, 2.35 and 2.5 Å, and to Cl within 0.35 more. Two anions are bonded within 2.1 Å, or 2.3 with Cl. A metal's count of O leaves out an added O₂. Its bond to O is broken or made if it passes that length by 0.15 Å on both sides. Coordinates are in Å from the middle of the defect's anions, or from the O that has most of a lone hole, as are a form's distances to the chosen site and to other forms. The film's change leaves out any atom that is added or taken out, with its bonds.", "film's_making": "The film is modelled by 8 cubic, periodic and stoichiometric cells of 162 atoms, with no surface and no hydrogen of their own. A learned potential cooled each from a melt, at 30 K/ps from 1,900 to 700 K, at no pressure. Most compositions were cooled more slowly, but those like this one then tend to crystallise. r²SCAN relaxed the cells to zero pressure, though a cube keeps a shear stress of about 1 GPa, and aged them: it put a vacancy (neutral, and +2) or a proton at each O, or a hydride beside each metal atom, relaxed, undid that and relaxed again, and kept any form that was over 0.04 eV lower with no O–O or metal–metal bond. A wider search can still find lower ones. A sputtered or ALD film isn't made so, and its structure may differ.", "known_errors": "At 30 sites of ten such defects in three compositions, r²SCAN's search was repeated with up to twice the starts and other random shakes. Of their 55 forms, 51 kept their energy within 0.05 eV. The other four differed by 0.3 to 0.5 eV (20 to 35% of r²SCAN's mean gap), two each way, so a search can miss a lower form. In cells four times as large, relaxed again in r²SCAN at the lower cutoff and with no new search, 55 formation energies moved by 0.13 eV, and 39 levels by 0.12 (root mean squares; both about 9% of that gap). Those of charged added O, of two holes and of two trapped electrons moved by up to 0.5. At the same structures, 16 r²SCAN levels differed in VASP by 0.04 eV, and 47 formation energies by 0.08 (root mean squares; 3 and 6% of that gap).", "lab_check": "No energy or level of this defect in an amorphous film was compared with a measurement, so those and their trends with composition are unchecked.", "cell": {"atoms": "In18 Ga18 Zn36 O90", "side_Å": 12.83, "film's_density_g/cm³": 5.67}, "site": "cell 5, site 123, an O that was chosen beside its cell's widest void", "cell's_gap_eV": {"r²SCAN": 1.43, "HSE06": 2.56, "DD-PBE0": 3.55, "HISS": 3.47, "HSE06, relaxed": 2.6}, "charges": [{"charge": "0", "starting_structures": "27", "it_is": "an N₂ molecule", "bonds": ["N–N at 1.094 Å"], "its_anions": [{"atom": "N", "its_metals_(and_how_many_O_each_has)": "none", "Bader_charge_e": -0.08}, {"atom": "N", "its_metals_(and_how_many_O_each_has)": "none", "Bader_charge_e": 0.01}], "from_the_chosen_site_Å": 2.77, "film's_change": {"furthest_move": "O by 0.13 Å"}, "atoms_within_3.5_Å_xyz": "N -0.02 0.23 0.50; N 0.02 -0.23 -0.50; O -1.70 -2.29 0.62; O -1.41 1.60 -2.09; O 2.72 0.69 1.05; O 1.98 1.05 -2.06; In 2.14 2.19 -0.25; Ga -0.71 0.65 3.01; O 0.59 -3.00 -0.83; Ga -1.23 -2.74 -1.09; Zn 0.30 1.43 -2.94; O -1.57 2.84 0.70; O -0.20 -1.05 3.18; O -2.49 0.46 2.27", "its_own_atoms'_wavenumbers_cm⁻¹": [2392, 200, 185, 172, 141, 112], "formation_energy_eV": {"r²SCAN": 0.29, "HSE06": 0.6, "DD-PBE0": 0.57, "HISS": 0.46, "HSE06, relaxed": 0.6}, "to_add_for_a_free_energy_eV": {"against": "1 bar of N₂", "100 °C": 0.57}}], "note_on_the_runs": "A run of rough relaxations has up to four, with the time of all and the steps of the longest.", "run_times": ["rough r²SCAN relaxations of a search, in our DFT code, 8 runs (162 to 164 atoms): 136 to 2,256 s each on 4 vCPUs (AMD EPYC, Intel Xeon).", "relaxations with a learned potential, and not DFT (164 atoms): 4 s on one shared H100.", "r²SCAN relaxation and single point, in our DFT code, 2 runs (162 to 164 atoms): 205 to 518 s each on 8 vCPUs (AMD EPYC, Intel Xeon).", "single points in HSE06, DD-PBE0, HISS, with the search for lower states, in our DFT code (164 atoms): 54 s on one H100.", "HSE06 relaxation and single point, in our DFT code (164 atoms): 38 s on one H100.", "r²SCAN force constants by finite differences, in our DFT code, 2 runs (162 to 164 atoms): 266 to 938 s each on 8 vCPUs (Intel Xeon).", "the molecule N₂ in each method, with its modes, in our DFT code (2 atoms): 185 s on 8 vCPUs (Intel Xeon).", "rough r²SCAN relaxations of a search, in our DFT code (162 atoms): 54 s on 8 vCPUs (AMD EPYC).", "single points in HSE06, DD-PBE0, HISS, with the search for lower states, in our DFT code (162 atoms): 36 s on one H200.", "HSE06 relaxation and single point, in our DFT code (162 atoms): 22 s on one H200.", "single points in r²SCAN, HSE06, DD-PBE0, HISS, with the search for lower states, in our DFT code (162 atoms): 134 s on one H200.", "single points in HSE06, with the search for lower states, in our DFT code (162 atoms): 33 s on one H200."]}